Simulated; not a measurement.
{"formula": "BeInPO4", "space_group": "Pna2_1", "property": "effective masses", "method": {"name": "r²SCAN without spin–orbit coupling or phonons, as the bare bands' conductivity masses, averaged over each edge's carriers at 300 K", "program": "The DFT code and BoltzTraP2 26.3.1", "known_error": "In our tests against HSE06 with spin–orbit coupling, r²SCAN's mean masses were 8% off for the electrons of 12 semiconductors and 13% off for the holes of nine, which were mostly too light."}, "notes": ["A carrier's mass is the harmonic mean over directions.", "The distance to the next band is the least at one k-point, among the states within 0.1 eV of the edge.", "Spin–orbit coupling on its heavy atoms can change the masses markedly.", "Coordinates of k are in the reciprocal axes of the conventional cell.", "The remaining notes are on the crystal's structure and ground state.", "The gap in r²SCAN is typically 20 to 30% too narrow, by our tests."], "values": {"electron_mass_mₑ": 0.89, "electron_masses_by_direction_mₑ": {"along c": 0.63, "along b": 0.92, "along a": 1.5}, "electron_density_of_states_mass_mₑ": 1.4, "effective_density_of_conduction_states_at_300_K_per_cm3": 4.3e+19, "conduction_bottom_at": "near k = (0.5, 0.49, 0.27)", "distance_to_the_next_conduction_band_eV": 0.06, "hole_mass_mₑ": 1.3, "hole_masses_by_direction_mₑ": {"along c": 0.71, "along b": 2.1, "along a": 2.3}, "hole_density_of_states_mass_mₑ": 1.3, "effective_density_of_valence_states_at_300_K_per_cm3": 3.8e+19, "valence_top_at": "Γ", "distance_to_the_next_valence_band_eV": 0.05}, "structure": {"cell": {"a": 9.516, "b": 7.904, "c": 4.762}, "sites": [["Be", "4a", 0.1438, 0.1156, 0], ["In", "4a", 0.0565, 0.3644, 0.4792], ["P", "4a", 0.165, 0.9156, 0.5029], ["O", "4a", 0.0198, 0.8363, 0.5511], ["O", "4a", 0.1785, 0.0804, 0.6742], ["O", "4a", 0.1894, 0.9552, 0.1909], ["O", "4a", 0.2225, 0.2895, 0.1038]], "relaxed_in": "r²SCAN", "starting_structure": "a guess, made by putting other elements into another crystal's structure, and relaxing or resizing it with learned potentials"}, "ground_state": {"method": "r²SCAN", "program": "dft", "energy_above_hull_meV_per_atom": 0, "magnetic_order": "none"}, "run_times": {"this_property": ["r²SCAN single point with band energies, 5 runs (28 atoms, 45 k-points): from 13 s (bands at 36 k-points) to 53 s (bands at 320 k-points) on 16 vCPUs (Intel Xeon), summing to 3.0 min.", "r²SCAN single point with band energies (28 atoms, 45 k-points, bands at 1 k-point): 18 s on 4 vCPUs (Intel Xeon).", "BoltzTraP2, band interpolation and Boltzmann transport (28 atoms, 4 bands, 456 irreducible k-points): 3 s on 4 vCPUs (AMD EPYC).", "Together these used 50 vCPU-minutes."]}}